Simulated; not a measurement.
{"material": "amorphous Si₇₃Sc₂₇ oxynitride with 21% N", "family": "silicate, aluminate and oxynitride glasses", "design": {"Al": 0, "Mg": 0, "Sr": 0, "La": 0, "Y": 0, "Sc": 27, "Ta": 0, "Ti": 0, "nitrogen": 21}, "nominal_atomic_percent": {"Si": 27.16, "Sc": 10.04, "O": 49.61, "N": 13.19}, "method": "One small cell of this glass, which a learned potential quenched from the melt. r²SCAN in the DFT code relaxed the atoms without spin, in a cell whose volume the potential had set, and HSE06 was run on the result. A gap lies between a cell's highest filled and lowest empty levels at Γ, so tail and defect states count. The formation energy is from the elements' crystals and O₂ and N₂ molecules, with no correction. The quench is many orders of magnitude faster than any real melt's, and the glass has no hydrogen or pores, so a deposited film may be denser or lighter. This composition may crystallise, unmix or lose nitrogen when it is really melted.", "check_against_measurements": "None of these values has been checked against measurements.", "atoms_in_the_cell": {"N": 11, "O": 38, "Sc": 7, "Si": 22}, "shows_crystalline_order": false, "formation_energy_ev_per_atom": -2.592, "r2scan_gap_ev": 2.799, "hse06_gap_ev": 3.985, "relaxation": {"converged": true, "steps": 9, "energy_change_ev": -0.127, "largest_force_left_ev_per_angstrom": 0.018}, "structure_from_the_learned_potential": {"cubic_cell_side_angstrom": 10.081, "positions_angstrom": {"N": [[4.897, 9.815, 1.904], [4.81, 2.159, 0.507], [9.976, 8.05, 5.933], [4.174, 7.885, 0.002], [8.149, 6.205, 2.552], [6.721, 1.749, 2.528], [1.555, 6.634, 0.069], [6.703, 3.606, 5.779], [2.514, 7.108, 5.447], [0.481, 6.303, 3.627], [4.996, 8.357, 6.579]], "O": [[7.683, 9.289, 2.183], [9.201, 5.601, 9.336], [1.081, 0.686, 8.793], [9.268, 2.47, 8.313], [7.514, 5.839, 5.266], [1.628, 9.298, 4.152], [9.091, 4.291, 6.591], [5.763, 2.509, 7.985], [1.774, 1.989, 6.601], [3.53, 6.592, 7.977], [2.873, 4.887, 3.548], [0.198, 9.587, 2.177], [8.956, 0.024, 7.564], [0.162, 4.65, 1.449], [7.56, 8.632, 5.836], [2.436, 0.564, 1.764], [1.589, 4.49, 5.59], [4.794, 5.76, 5.788], [6.031, 9.452, 4.098], [5.524, 7.073, 2.268], [9.0, 4.012, 3.873], [7.352, 3.216, 0.115], [6.011, 4.48, 1.865], [4.245, 2.506, 5.682], [3.777, 5.19, 0.235], [3.762, 2.433, 2.833], [3.019, 7.793, 2.402], [1.271, 4.133, 9.071], [8.922, 0.547, 0.099], [1.164, 1.773, 3.746], [6.576, 5.453, 7.786], [6.949, 6.601, 0.166], [5.908, 0.031, 9.032], [2.168, 9.458, 6.761], [9.228, 8.016, 0.504], [3.596, 1.052, 8.347], [6.244, 0.801, 6.178], [8.093, 7.789, 8.215]], "Sc": [[0.757, 3.594, 7.274], [8.622, 7.367, 4.362], [3.924, 4.303, 1.939], [1.209, 7.552, 1.915], [7.67, 3.803, 8.388], [5.567, 8.225, 8.655], [2.613, 2.871, 4.661]], "Si": [[9.564, 0.961, 8.733], [8.396, 6.982, 9.6], [3.979, 1.186, 1.757], [6.047, 9.34, 5.691], [5.686, 2.308, 6.302], [4.403, 8.164, 1.655], [1.391, 0.383, 3.026], [8.789, 8.641, 6.945], [6.232, 5.251, 6.246], [0.631, 5.222, 10.032], [6.366, 2.783, 1.293], [1.502, 8.508, 5.605], [3.208, 6.55, 9.622], [3.926, 7.025, 6.433], [9.487, 5.195, 2.802], [8.214, 4.256, 5.261], [5.041, 1.393, 9.024], [8.944, 9.488, 1.213], [6.373, 0.145, 2.69], [2.198, 0.772, 7.594], [1.877, 5.747, 4.561], [6.686, 6.058, 1.751]]}}, "structure_relaxed_by_dft": {"cubic_cell_side_angstrom": 10.081, "positions_angstrom": {"N": [[4.898, 9.811, 1.942], [4.813, 2.14, 0.511], [9.97, 8.081, 5.898], [4.181, 7.876, 0.019], [8.139, 6.22, 2.563], [6.72, 1.766, 2.541], [1.588, 6.61, 0.088], [6.695, 3.597, 5.806], [2.504, 7.112, 5.443], [0.453, 6.308, 3.641], [4.988, 8.36, 6.562]], "O": [[7.691, 9.32, 2.135], [9.209, 5.628, 9.37], [1.106, 0.716, 8.815], [9.247, 2.462, 8.29], [7.492, 5.823, 5.27], [1.656, 9.363, 4.18], [9.095, 4.281, 6.57], [5.771, 2.475, 7.977], [1.756, 1.979, 6.602], [3.56, 6.607, 7.976], [2.831, 4.902, 3.521], [0.205, 9.576, 2.199], [9.003, 0.016, 7.584], [0.166, 4.668, 1.462], [7.56, 8.613, 5.888], [2.452, 0.54, 1.769], [1.599, 4.5, 5.601], [4.77, 5.752, 5.775], [6.139, 9.396, 4.082], [5.494, 7.052, 2.28], [8.974, 4.008, 3.857], [7.341, 3.211, 0.1], [6.013, 4.484, 1.853], [4.239, 2.48, 5.671], [3.782, 5.161, 0.212], [3.761, 2.439, 2.834], [3.005, 7.783, 2.412], [1.259, 4.136, 9.065], [8.953, 0.582, 0.113], [1.154, 1.804, 3.707], [6.543, 5.431, 7.795], [6.955, 6.683, 0.187], [5.902, 0.009, 9.054], [2.142, 9.442, 6.789], [9.266, 8.045, 0.494], [3.616, 1.016, 8.316], [6.243, 0.784, 6.143], [8.121, 7.786, 8.222]], "Sc": [[0.749, 3.585, 7.27], [8.575, 7.392, 4.364], [3.905, 4.312, 1.92], [1.224, 7.546, 1.89], [7.612, 3.743, 8.354], [5.554, 8.206, 8.669], [2.602, 2.876, 4.644]], "Si": [[9.591, 0.973, 8.748], [8.416, 7.009, 9.615], [3.983, 1.186, 1.776], [6.054, 9.323, 5.683], [5.672, 2.286, 6.289], [4.391, 8.174, 1.672], [1.393, 0.405, 3.019], [8.808, 8.647, 6.957], [6.208, 5.243, 6.249], [0.631, 5.22, 10.037], [6.364, 2.779, 1.293], [1.508, 8.526, 5.591], [3.231, 6.536, 9.623], [3.922, 7.033, 6.42], [9.474, 5.202, 2.806], [8.2, 4.245, 5.251], [5.035, 1.376, 9.03], [8.978, 9.508, 1.206], [6.394, 0.156, 2.683], [2.197, 0.772, 7.593], [1.857, 5.752, 4.561], [6.67, 6.067, 1.749]]}}, "run_times": ["a learned potential's quench at 7 K/ps in LAMMPS, 4 melts to a run, 4 runs (398 to 400 atoms): 4,118 to 4,441 s each on 4 vCPUs (AMD EPYC).", "a learned potential's quench of 6 small cells in LAMMPS (78 atoms): 321 s on 4 vCPUs (AMD EPYC).", "r²SCAN relaxation, 6 runs (78 atoms): 26 to 89 s each on 16 vCPUs (Intel Xeon).", "r²SCAN single point, 6 runs (78 atoms): 7 to 18 s each on 16 vCPUs (Intel Xeon).", "HSE06 single point, 6 runs (78 atoms): 21 to 33 s each on 16 vCPUs (Intel Xeon)."]}